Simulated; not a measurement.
{"series": "Pairs of Ti on a site of Zr with a defect on a site of Zr in monoclinic ZrO2, at the charge -3", "what_changes": "the partner", "about": "These values are gathered from the members' own records, and the series may have further members that aren't given here. A pair of members is compared in the methods that have both. The methods disagree on it if two put it in opposite orders, each by more than any stated margin, and it's otherwise too close to tell if one is within that margin. Signs are counted likewise. A percentage is null where the mean size is within the margin. Agreement between methods doesn't show that they're right.", "quantities": [{"quantity": "the relaxation volume with the Fermi level tied to the valence band's edge, in Å³", "methods_and_checks": ["Plane-wave PAW DFT, from supercells' stresses, with each method on its own lattice. Against measurements, and as a share of their mean size, HSE06 missed the volumes of 12 dopants in Si, Ge, GaAs and diamond by 20% on average, the pressure shifts of 16 levels in Si, Ge, GaAs and InP by 19%, and the traceless dipoles of 6 defects in Si and diamond by 26%, with every clear sign right. Most of those levels' shifts are largely the band's own. No other host was checked, and so no oxide or nitride."], "members": [{"member": "Ca on a site of Zr", "note": "In the search this pair lay above its separated parts at every Fermi level, so it isn't bound, and would last only while they can't move.", "HSE06": 7.0, "DD-r²SCAN": 9.7, "r²SCAN": 9.0}, {"member": "Ge on a site of Zr", "note": "In the search this pair lay above its separated parts at every Fermi level, so it isn't bound, and would last only while they can't move.", "HSE06": 8.0, "DD-r²SCAN": 12.7, "r²SCAN": 11.6}, {"member": "Mg on a site of Zr", "note": "In the search this pair lay above its separated parts at every Fermi level, so it isn't bound, and would last only while they can't move.", "HSE06": -1.0, "DD-r²SCAN": 2.0, "r²SCAN": 1.3}, {"member": "Sr on a site of Zr", "note": "In the search this pair lay above its separated parts at every Fermi level, so it isn't bound, and would last only while they can't move.", "HSE06": 13.0, "DD-r²SCAN": 15.9, "r²SCAN": 15.5}], "agreement": {"margin": 0.7, "all methods": {"on_each_member's_sign": {"agree": 3, "disagree": 1}, "on_each_pair's_order": {"agree": 6, "disagree": 0}}, "DD-r²SCAN against HSE06": {"on_each_member's_sign": {"agree": 3, "disagree": 1}, "on_each_pair's_order": {"agree": 6, "disagree": 0}, "mean_difference": 3.32, "mean_absolute_difference_as_percent_of_the_mean_size": 45.9, "mean_absolute_difference_in_changes_between_members_as_percent_of_their_mean_size": 14.2}, "r²SCAN against HSE06": {"on_each_member's_sign": {"agree": 3, "disagree": 1}, "on_each_pair's_order": {"agree": 6, "disagree": 0}, "mean_difference": 2.6, "mean_absolute_difference_as_percent_of_the_mean_size": 35.9, "mean_absolute_difference_in_changes_between_members_as_percent_of_their_mean_size": 11.6}}}]}